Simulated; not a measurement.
{"material": "P-3m1 GeSb₄Te₇(0001) on I-42d CuGaTe₂(110)", "family": "junctions of semiconductors and insulators", "design": {"substrate": "CuGaTe2", "film": "GeSb4Te7", "fit": 1}, "method": "Our DFT code. r²SCAN+rVV10 with PAW at 480 eV and a dipole correction, on two stoichiometric slabs that meet at one interface, in vacuum. A metal's slab is about 12 Å thick, and another's about 18 to 22 Å, or less in the densest crystals. The learned potential PET-MAD, with D3, thins the strained film, relaxes each slab's far face, and searches the placings of a few stored endings. It moves a magnetic metal, and some other magnets, only as a whole, and those thin as a usual metal does. For up to three pairs of endings, DFT then relaxes up to 6 Å on each side of the interface, with the rest of the film rigid, and the same atoms of each slab alone. The values are those of the pair with the highest work of separation less the cost of its two cuts, which is the potential's less what the bare slabs gain in DFT. Band edges are the unstrained bulk crystals' in HSE06, plus spin–orbit shifts from r²SCAN in VASP where an element is as heavy as Cu (in a magnet, only with Se, Br, Te or I). They are lined up by the atoms' potentials in each slab's middle, and followed to the interface along any field there. Where a metal's carriers enter r²SCAN's own bands, they are read just behind the relaxed atoms. The crystals were relaxed once beforehand in VASP's r²SCAN+rVV10, and PET-MAD ranked their faces.", "check_against_measurements": {"summary": "The valence offsets were compared with published measurements on 103 pairs, whatever face was measured, and the conduction offsets on 40, many of them derived from measured gaps. They were 0.91 and 0.93 eV off (root mean square). Half of the valence offsets were within 0.38 eV, but 19 missed by over 1 eV, and the worst by 3.9 eV. Sorted afterwards, those with a face that is said to be made neutral by a partly filled plane, or with a warning of a field, did no better than predicting no change, and those with a gap of over 6 eV were about 1.2 eV off. The work and the dipole are unchecked. About a fifth of the library was added after this comparison: most of its magnets, ordered alloys and semimetals, every crystal of over 24 atoms, and those with Pr, Nd or a noble gas.", "properties": {"valence offset": {"bar": "missed, with a mean error in a change of 0.92 eV, against a bar of 0.35 and 1.76 for predicting no change", "least_change_taken_as_resolved": "0.95 eV"}, "conduction offset": {"bar": "missed, with a mean error in a change of 0.70 eV, against a bar of 0.35 and 1.42 for predicting no change", "least_change_taken_as_resolved": "0.95 eV"}}}, "known_limit": "Our DFT code often warns that a k-mesh, which is shifted off Γ, lacks the crystal's symmetry. For 107 bulk crystals with that warning, the HSE06 gaps were within 0.1 eV of VASP's. Its effect on the slabs is untested.", "no_result": "The band edges of bulk GeSb₄Te₇ couldn't be calculated, so no DFT was run on the interface. The electrons did not reach self-consistency.", "run_times": ["r²SCAN+rVV10 potentials and edges of a bulk crystal in our DFT code, 2 runs (8 to 12 atoms): 8 to 17 s each on 16 vCPUs (AMD EPYC).", "HSE06 band edges of a bulk crystal in our DFT code, 2 runs (8 to 12 atoms): 24 to 36 s each on 16 vCPUs (AMD EPYC, Intel Xeon).", "structure search with the learned potential PET-MAD and D3 (252 atoms): 401 s on 16 vCPUs (AMD EPYC)."]}